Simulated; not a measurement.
{"formula": "Ba2Pd5Si4", "space_group": "Cmce", "property": "orbital make-up of the electronic states", "method": {"name": "r²SCAN, with Löwdin's projections of the states", "program": "our DFT code", "known_error": "In our tests on 61 crystals, our DFT code and VASP agreed within 0.05 eV on a centre and 1 point on a share nine times in ten, but another choice of orbitals often changes a share by 10 to 60% of itself, and typically moves a centre by 0.1 eV, or by 0.3 for an early metal's d and 0.7 for a metal's p."}, "notes": ["Our DFT code projects the states on free atoms' orbitals, made orthogonal by Löwdin's method, and our own script averages over energy, so counts and shares are approximate.", "A shell's centre is the mean energy of the middle 80% of its filled states, over all its element's atoms, and its marks are the means around their 10% and 90% points. Its count includes its share of the bonds, so a formally empty shell has one too.", "Energies are from the Fermi level, and states are counted down to −12 eV, or −17 for Ba 5p and Si 3p. A shell may have gaps between its marks, so its centre is a mean and needn't be a level. Weight in a distant band can pull a mark far out, and the centre too.", "Densities of states are of both spins, and are converged to about 5%, except beside narrow peaks and in dips. Those at the Fermi level are averaged over about 0.1 eV, so beside a steep edge they take in its tail.", "The rest of the states lies in shells that aren't named, such as most elements' outer s, or in no orbital, as between the atoms. Most metals' empty p shells aren't projected on, so their neighbours' counts and shares take in part of that weight.", "The empty d shell of Ba is projected on for the shares, and not for the counts.", "The d shell of Ba is wide enough to take in part of the neighbours' states, so its weight at the Fermi level can be too high.", "These states are calculated without spin–orbit coupling, which would split Ba 5p."], "values": {"filled_shells": {"Ba 5p": {"electrons_per_atom": 6.0, "centre_eV": -13.79, "lower_mark_eV": -14.1, "upper_mark_eV": -12.8}, "Pd 4d": {"electrons_per_atom": 9.3, "centre_eV": -3.78, "lower_mark_eV": -5.7, "upper_mark_eV": -2.3}, "Si 3p": {"electrons_per_atom": 3.0, "centre_eV": -3.42, "lower_mark_eV": -6.7, "upper_mark_eV": -0.7}}, "states_at_the_fermi_level_per_eV_per_atom": 0.36, "mean_states_per_eV_per_atom_in_ranges_from_the_fermi_level": {"−1.5 to 0 eV": 0.39, "−0.3 to 0 eV": 0.37, "0 to 0.3 eV": 0.34, "0 to 1.5 eV": 0.37}, "shares_at_the_fermi_level_percent": {"Si 3p": 36, "Pd 4d": 24, "Ba 5d": 22, "the rest": 18}, "states_at_the_fermi_level_per_eV_per_atom_of_its_element": {"Ba 5d": 0.44, "Pd 4d": 0.19, "Si 3p": 0.36}}, "structure": {"cell": {"a": 11.027, "b": 13.892, "c": 5.76}, "sites": [["Ba", "8f", 0, 0.1444, 0.4636], ["Pd", "4a", 0, 0, 0], ["Pd", "8e", 0.25, 0.0251, 0.25], ["Pd", "8e", 0.25, 0.2283, 0.25], ["Si", "16g", 0.1765, 0.1226, 0.9364]], "relaxed_in": "r²SCAN", "starting_structure": "a guess, made by putting other elements into another crystal's structure, and relaxing or resizing it with learned potentials"}, "ground_state": {"method": "r²SCAN", "program": "our DFT code", "energy_above_hull_meV_per_atom": 0, "magnetic_order": "none"}, "notes_on_the_results": {"notes": ["Within 1.5 eV of the Fermi level the density of states, per eV and atom and averaged over about 0.1 eV, is highest (0.61) at −1.10 eV. It stays above half of that from −1.28 to −0.58 eV. Within 1.5 eV of the Fermi level it is lowest (0.23) at −1.40 eV."]}, "run_times": {"this_property": ["Our DFT code, r²SCAN single point with density of states, 2 runs (22 atoms, 96 k-points, 768-point k-mesh for the density of states): 1.7 to 2.0 min each on 16 vCPUs (Intel Xeon).", "Of these, the runs added for the analysis of the shells (methods run: r²SCAN) used 32 vCPU-minutes.", "Of these, the runs added for the analysis of the Fermi level (methods run: r²SCAN) used 28 vCPU-minutes.", "A calculation may also rest on runs that weren't added for it."]}}